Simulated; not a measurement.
{"material": "P2₁3 CoSi(100) on P4₂/mcm AgTaF₆(001)", "family": "metals on semiconductors and insulators", "design": {"substrate": "AgTaF6", "film": "CoSi", "fit": 1}, "method": "One abrupt interface between two stoichiometric slabs in vacuum, at 0 K, with the film strained to the substrate. Indices are on the axes of each space group's standard setting. Each crystal was relaxed beforehand in r²SCAN+rVV10 in VASP. The learned potential PET-MAD ranked its faces and endings, and with D3 chose the arrangement, and but for magnetic metals and some other magnets set the film's thinning and inner displacements and each slab's far face, which DFT holds as they are. r²SCAN+rVV10 in our DFT code (PAW, 480 eV, dipole correction) relaxed up to 6 Å on each side of the interface, and the same atoms of each slab alone, for up to three pairs of endings. The values are those of the pair with the highest work of separation less the cost of its two cuts, which is the potential's less what the bare slabs gain in DFT. Band edges are those of the unstrained bulk crystals in HSE06, plus any spin–orbit shift from r²SCAN in VASP, lined up by the atoms' potentials in each slab's middle, and followed to the interface along any field there.", "check_against_measurements": {"summary": "The barriers were compared with published measurements on 249 pairs, whatever face was measured and with a pair's two barriers related by its measured gap, and were 0.45 eV off for electrons and 0.53 for holes (root mean square), with the largest misses on wide gaps. Their differences between two substrates under one metal beat predicting none, though for electrons only narrowly without the gaps of over 5 eV, but those between two metals on one substrate didn't: they were 0.44 eV off against 0.38, though 70% of those measured at 0.2 eV or more had the right sign. The works were compared with those of 62 pairs, mostly from liquid drops on ceramics or glass and then raised by 28% (the median by which the solid metals' calculated surface energies exceed their liquids' measured surface tensions), and were 0.76 J/m² too high on average, most of all on nitrides, SiC and diamond, and their differences were worse than predicting none (1.04 against 0.54 J/m²). The dipole is unchecked. Where two metals' barriers were calculated to differ by 0.65 eV or more, the measured difference was typically a third of that, so a ranking of metals is the calculation's, and may not hold in real contacts. The 25 electron barriers that were calculated at 0.6 eV or less, with 1.5 eV or more for holes, were 0.5 eV too low on average. About a fifth of the library was added after this comparison: most of its magnets, ordered alloys and semimetals, every crystal of over 24 atoms, and those with Pr, Nd or a noble gas. Eleven electron barriers with those metals, seven of them Cr's, were then 0.77 eV off, or 0.43 without Cr on BN, which was 2.2 eV too low. Three more were stopped unfinished.", "properties": {"electron barrier": {"bar": "missed, with an error in a change of substrate of 0.63 eV, against a bar of 0.40 and 1.31 for predicting no change", "least_change_taken_as_resolved": "0.65 eV"}, "hole barrier": {"bar": "missed, with an error in a change of substrate of 0.80 eV, against a bar of 0.40 and 1.71 for predicting no change", "least_change_taken_as_resolved": "0.8 eV"}}, "failed": {"a barrier's change between two metals on one substrate": "an error of 0.44 eV, against a bar of 0.40 and 0.38 for predicting no change", "work of separation": "an error in a change of 1.04 J/m², against a bar of 0.45 and 0.54 for predicting no change"}}, "known_limit": "Against measurements of liquid metals on crystals with a gap, this method's works of separation did worse than predicting no change. They are those of ideal, clean faces, and can be many times the measured ones, above all on diamond, SiC and nitrides.", "warnings": ["Nothing tests how far the two crystals would react in time, or whether this interface could be grown. Other faces, endings or oxygen contents can give very different values."], "caution": "Some of these results are doubtful; see the notes after them.", "substrate": {"formula": "AgTaF6", "space_group": "P4_2/mcm", "lattice_lengths_A": [4.951, 4.951, 9.277], "face": "(001)", "cells_in_the_ending": 2, "outer_planes_before_relaxing": "Ag, F₄ at 1.0 Å, Ta₂F₄ at 2.3 Å", "on_the_relaxed_bare_face": "each element's outermost atom lies at a depth of 0.0 Å for F, 0.2 Å for Ag and 1.5 Å for Ta", "hse06_gap_eV": 5.2, "r2scan_rvv10_gap_without_spin_orbit_coupling_eV": 3.81, "spin_orbit_coupling_included": true, "bare_ionisation_energy_eV": 8.11, "bare_electron_affinity_eV": 2.91}, "film": {"formula": "CoSi", "space_group": "P2_13", "lattice_lengths_A": [4.376, 4.376, 4.376], "face": "(100)", "cells_in_the_ending": 1, "outer_planes_before_relaxing": "CoSi, CoSi at 0.9 Å, CoSi at 2.2 Å", "on_the_relaxed_bare_face": "each element's outermost atom lies at a depth of 0.0 Å for Si and 0.0 Å for Co", "note": "The lattice lengths are the unstrained crystal's, and the bare levels the strained film's.", "bare_work_function_eV": 4.61}, "fit": "5 cells of CoSi(100) on 4 of AgTaF₆(001), with [012] along [100], in 98.0 Å² and 248 atoms; the film is strained by +1.2% and +1.2% in the plane and −0.6% along its normal", "values": {"electron_barrier_eV": 2.0, "hole_barrier_eV": 3.19, "work_of_separation_J_per_m2": 0.87, "shortest_distance_across_A": 2.17, "interface_dipole_eV": -0.31}, "standard_errors": {}, "definitions": {"electron_barrier_eV": "The substrate's conduction edge less the Fermi level.", "hole_barrier_eV": "The Fermi level less the substrate's valence edge.", "work_of_separation_J_per_m2": "The energy to part the interface into two relaxed slabs, with the film still strained.", "shortest_distance_across_A": "The shortest distance between an atom of the substrate and one of the film.", "interface_dipole_eV": "How far joining raises the film's levels against the substrate's, from where a common vacuum level puts them."}, "search": ["the learned potential PET-MAD, with D3's dispersion, relaxed 32 placings, and has a work of separation of 0.95 J/m² for this one", "AgTaF₆(001) is made neutral by a partly filled outer plane, and ends, before relaxing and in 2 cells of its face, in Ag, F₄ at 1.0 Å, Ta₂F₄ at 2.3 Å", "CoSi ends, before relaxing and in one cell of its face, in CoSi, CoSi at 0.9 Å, CoSi at 2.2 Å", "CoSi is chiral, and the search may have laid it in either hand"], "other_endings": [], "bonding": "shortest distance across 2.17 Å (Co–F, the film's atom first); contacts within 1.17 times their covalent radii and 0.7 Å of both atoms' shortest: Si–Ag 4.1 per nm² at 2.51–2.91 Å, Co–Ag 4.1 per nm² at 2.56–2.79 Å", "structure": {"cell_A": [[9.902, 0.0, 0.0], [0.0, 9.902, 0.0], [0.0, 0.0, 44.8]], "symbols": "Ag F F F F Ta F F Ta F F F F F F Ag Ag F F F F Ta F F Ta F F F F F F Ag Ag F F F F Ta F F Ta F F F F F F Ag Ag F F F F Ta F F Ta F F F F F F Ag Ag F F F F Ta F F Ta F F F F F F Ag Ag F F F F Ta F F Ta F F F F F F Ag Ag F F F F Ta F F Ta F F F F F F Ag Ag F F F F Ta F F Ta F F F F F F Ag Co Si Si Co Co Si Si Co Co Si Si Co Co Si Si Co Co Si Si Co Co Si Si Co Co Si Si Co Co Si Si Co Co Si Si Co Co Si Si Co Co Si Si Co Co Si Si Co Co Si Si Co Co Si Si Co Co Si Si Co Co Si Si Co Co Si Si Co Co Si Si Co Co Si Si Co Co Si Si Co Co Si Si Co Co Si Si Co Co Si Si Co Co Si Si Co Co Si Si Co Co Si Si Co Co Si Si Co Co Si Si Co Co Si Si Co Co Si Si Co", "substrate_atoms": 128, "positions_from_the_learned_potential_A": [[9.89, 9.87, 7.05], [3.44, 8.21, 7.01], [1.56, 6.42, 7.1], [3.38, 3.41, 7.11], [1.52, 1.6, 7.03], [2.57, 7.23, 8.44], [1.3, 8.68, 8.6], [3.93, 5.93, 8.52], [2.38, 2.61, 8.46], [1.01, 3.9, 8.54], [3.67, 1.17, 8.63], [1.63, 6.36, 9.84], [3.62, 8.28, 9.67], [1.35, 1.55, 9.7], [3.32, 3.49, 9.84], [9.87, 9.88, 10.85], [9.89, 4.94, 10.82], [1.52, 8.39, 11.82], [3.44, 6.47, 11.82], [1.52, 3.44, 11.82], [3.44, 1.52, 11.82], [2.48, 7.43, 13.16], [3.83, 8.78, 13.16], [1.12, 6.07, 13.16], [2.48, 2.48, 13.16], [3.83, 3.83, 13.16], [1.12, 1.12, 13.16], [3.44, 6.47, 14.49], [1.52, 8.39, 14.49], [3.44, 1.52, 14.49], [1.52, 3.44, 14.49], [0.0, 0.0, 15.47], [0.0, 4.95, 15.47], [3.44, 8.39, 16.45], [1.52, 6.47, 16.45], [3.44, 3.44, 16.45], [1.52, 1.52, 16.45], [2.48, 7.43, 17.79], [1.12, 8.78, 17.79], [3.83, 6.07, 17.79], [2.48, 2.48, 17.79], [1.12, 3.83, 17.79], [3.83, 1.12, 17.79], [1.5, 6.45, 19.12], [3.34, 8.37, 19.22], [1.58, 1.56, 19.22], [3.45, 3.43, 19.13], [0.26, 9.71, 20.02], [0.16, 4.78, 20.13], [1.19, 7.84, 21.41], [3.42, 6.19, 21.2], [1.9, 3.52, 21.4], [4.05, 1.83, 21.43], [2.62, 7.29, 22.52], [3.61, 8.82, 22.02], [1.57, 5.8, 23.13], [2.7, 2.37, 22.67], [3.93, 3.77, 23.19], [1.63, 0.92, 22.14], [4.02, 6.8, 23.71], [1.85, 8.23, 24.03], [3.47, 1.33, 24.14], [1.43, 2.98, 23.92], [9.49, 5.19, 24.67], [4.94, 9.87, 7.05], [8.39, 8.21, 7.01], [6.51, 6.42, 7.1], [8.33, 3.41, 7.11], [6.47, 1.6, 7.03], [7.52, 7.23, 8.44], [6.25, 8.68, 8.6], [8.88, 5.93, 8.52], [7.33, 2.61, 8.46], [5.96, 3.9, 8.54], [8.62, 1.17, 8.63], [6.58, 6.36, 9.84], [8.57, 8.28, 9.67], [6.3, 1.55, 9.7], [8.27, 3.49, 9.84], [4.92, 9.88, 10.85], [4.94, 4.94, 10.82], [6.47, 8.39, 11.82], [8.39, 6.47, 11.82], [6.47, 3.44, 11.82], [8.39, 1.52, 11.82], [7.43, 7.43, 13.16], [8.78, 8.78, 13.16], [6.07, 6.07, 13.16], [7.43, 2.48, 13.16], [8.78, 3.83, 13.16], [6.07, 1.12, 13.16], [8.39, 6.47, 14.49], [6.47, 8.39, 14.49], [8.39, 1.52, 14.49], [6.47, 3.44, 14.49], [4.95, 0.0, 15.47], [4.95, 4.95, 15.47], [8.39, 8.39, 16.45], [6.47, 6.47, 16.45], [8.39, 3.44, 16.45], [6.47, 1.52, 16.45], [7.43, 7.43, 17.79], [6.07, 8.78, 17.79], [8.78, 6.07, 17.79], [7.43, 2.48, 17.79], [6.07, 3.83, 17.79], [8.78, 1.12, 17.79], [6.46, 6.42, 19.1], [8.33, 8.41, 19.15], [6.53, 1.58, 19.23], [8.34, 3.52, 19.11], [4.9, 0.06, 19.99], [5.17, 4.74, 20.1], [6.16, 8.14, 21.03], [8.45, 6.43, 20.99], [6.68, 3.46, 21.51], [8.91, 1.83, 20.99], [7.51, 7.56, 22.21], [8.56, 9.07, 21.8], [6.48, 5.96, 22.6], [7.9, 2.35, 22.48], [9.01, 3.95, 22.62], [6.6, 1.0, 22.37], [8.88, 7.08, 23.48], [6.61, 8.35, 23.67], [9.05, 1.36, 23.59], [7.15, 2.97, 24.19], [5.51, 5.08, 24.59], [2.23, 9.36, 37.73], [3.95, 7.72, 37.79], [4.19, 0.5, 37.17], [2.0, 6.78, 36.94], [3.61, 8.61, 35.66], [3.82, 6.2, 35.67], [1.58, 7.57, 34.87], [5.72, 7.21, 34.79], [2.18, 9.35, 33.55], [3.94, 7.81, 33.51], [4.19, 0.51, 32.7], [2.04, 6.8, 32.65], [3.6, 8.63, 31.39], [3.82, 6.2, 31.34], [1.59, 7.57, 30.54], [5.72, 7.21, 30.5], [2.17, 9.35, 29.25], [3.94, 7.81, 29.18], [4.18, 0.53, 28.34], [2.03, 6.83, 28.39], [3.57, 8.61, 27.11], [3.8, 6.24, 26.91], [1.56, 7.65, 26.21], [5.76, 7.26, 26.31], [6.19, 1.44, 37.73], [7.91, 9.7, 37.79], [8.15, 2.48, 37.17], [5.96, 8.76, 36.94], [7.57, 0.69, 35.66], [7.78, 8.18, 35.67], [5.54, 9.55, 34.87], [9.68, 9.19, 34.79], [6.14, 1.42, 33.55], [7.9, 9.79, 33.51], [8.15, 2.49, 32.7], [6.0, 8.78, 32.65], [7.56, 0.71, 31.39], [7.78, 8.18, 31.34], [5.55, 9.55, 30.54], [9.68, 9.19, 30.5], [6.14, 1.43, 29.25], [7.91, 9.78, 29.18], [8.14, 2.5, 28.35], [5.99, 8.81, 28.38], [7.53, 0.68, 27.11], [7.77, 8.2, 26.88], [5.5, 9.61, 26.27], [9.73, 9.24, 26.33], [4.21, 5.4, 37.73], [5.93, 3.76, 37.79], [6.17, 6.44, 37.17], [3.98, 2.82, 36.94], [5.59, 4.65, 35.66], [5.8, 2.24, 35.67], [3.56, 3.61, 34.87], [7.7, 3.25, 34.79], [4.16, 5.39, 33.55], [5.92, 3.85, 33.51], [6.17, 6.45, 32.7], [4.02, 2.83, 32.65], [5.58, 4.67, 31.39], [5.8, 2.24, 31.34], [3.57, 3.6, 30.54], [7.7, 3.26, 30.48], [4.16, 5.39, 29.25], [5.92, 3.84, 29.18], [6.16, 6.47, 28.38], [4.01, 2.85, 28.36], [5.54, 4.65, 27.13], [5.79, 2.24, 26.91], [3.53, 3.7, 26.26], [7.74, 3.3, 26.21], [8.17, 7.38, 37.73], [9.89, 5.74, 37.79], [0.23, 8.42, 37.17], [7.94, 4.8, 36.94], [9.55, 6.63, 35.66], [9.76, 4.22, 35.67], [7.53, 5.59, 34.87], [1.76, 5.23, 34.79], [8.12, 7.37, 33.55], [9.88, 5.83, 33.51], [0.23, 8.43, 32.7], [7.98, 4.81, 32.65], [9.54, 6.65, 31.39], [9.76, 4.22, 31.34], [7.53, 5.58, 30.53], [1.76, 5.23, 30.49], [8.12, 7.36, 29.24], [9.89, 5.83, 29.16], [0.23, 8.43, 28.37], [7.99, 4.82, 28.33], [9.52, 6.63, 27.07], [9.78, 4.17, 26.94], [7.46, 5.69, 26.26], [1.82, 5.28, 26.33], [0.25, 3.42, 37.73], [1.97, 1.78, 37.79], [2.21, 4.46, 37.17], [0.02, 0.84, 36.94], [1.63, 2.67, 35.66], [1.84, 0.26, 35.67], [9.51, 1.63, 34.87], [3.74, 1.27, 34.79], [0.2, 3.4, 33.55], [1.96, 1.87, 33.51], [2.21, 4.47, 32.7], [0.06, 0.85, 32.65], [1.62, 2.69, 31.39], [1.84, 0.26, 31.34], [9.51, 1.62, 30.54], [3.74, 1.27, 30.49], [0.2, 3.4, 29.25], [1.96, 1.86, 29.19], [2.21, 4.48, 28.38], [0.05, 0.88, 28.39], [1.6, 2.65, 27.12], [1.84, 0.27, 26.89], [9.47, 1.65, 26.27], [3.8, 1.35, 26.19]], "relaxed_positions_A": [[9.89, 9.87, 7.05], [3.44, 8.21, 7.01], [1.56, 6.42, 7.1], [3.38, 3.41, 7.11], [1.52, 1.6, 7.03], [2.57, 7.23, 8.44], [1.3, 8.68, 8.6], [3.93, 5.93, 8.52], [2.38, 2.61, 8.46], [1.01, 3.9, 8.54], [3.67, 1.17, 8.63], [1.63, 6.36, 9.84], [3.62, 8.28, 9.67], [1.35, 1.55, 9.7], [3.32, 3.49, 9.84], [9.87, 9.88, 10.85], [9.89, 4.94, 10.82], [1.52, 8.39, 11.82], [3.44, 6.47, 11.82], [1.52, 3.44, 11.82], [3.44, 1.52, 11.82], [2.48, 7.43, 13.16], [3.83, 8.78, 13.16], [1.12, 6.07, 13.16], [2.48, 2.48, 13.16], [3.83, 3.83, 13.16], [1.12, 1.12, 13.16], [3.44, 6.47, 14.49], [1.52, 8.39, 14.49], [3.44, 1.52, 14.49], [1.52, 3.44, 14.49], [0.0, 0.0, 15.47], [0.0, 4.95, 15.47], [3.44, 8.39, 16.45], [1.52, 6.47, 16.45], [3.44, 3.44, 16.45], [1.52, 1.52, 16.45], [2.48, 7.43, 17.79], [1.12, 8.78, 17.79], [3.83, 6.07, 17.79], [2.48, 2.48, 17.79], [1.12, 3.83, 17.79], [3.83, 1.12, 17.79], [1.49, 6.43, 19.07], [3.35, 8.39, 19.18], [1.58, 1.56, 19.2], [3.46, 3.45, 19.1], [0.22, 9.75, 20.07], [0.14, 4.81, 20.21], [1.19, 7.88, 21.26], [3.41, 6.25, 21.11], [1.85, 3.52, 21.32], [3.99, 1.86, 21.35], [2.59, 7.36, 22.45], [3.62, 8.86, 21.92], [1.52, 5.86, 22.99], [2.68, 2.41, 22.63], [3.92, 3.83, 23.05], [1.61, 0.95, 22.1], [3.97, 6.83, 23.64], [1.81, 8.38, 23.84], [3.47, 1.38, 24.08], [1.4, 3.05, 23.86], [9.58, 5.18, 24.7], [4.94, 9.87, 7.05], [8.39, 8.21, 7.01], [6.51, 6.42, 7.1], [8.33, 3.41, 7.11], [6.47, 1.6, 7.03], [7.52, 7.23, 8.44], [6.25, 8.68, 8.6], [8.88, 5.93, 8.52], [7.33, 2.61, 8.46], [5.96, 3.9, 8.54], [8.62, 1.17, 8.63], [6.58, 6.36, 9.84], [8.57, 8.28, 9.67], [6.3, 1.55, 9.7], [8.27, 3.49, 9.84], [4.92, 9.88, 10.85], [4.94, 4.94, 10.82], [6.47, 8.39, 11.82], [8.39, 6.47, 11.82], [6.47, 3.44, 11.82], [8.39, 1.52, 11.82], [7.43, 7.43, 13.16], [8.78, 8.78, 13.16], [6.07, 6.07, 13.16], [7.43, 2.48, 13.16], [8.78, 3.83, 13.16], [6.07, 1.12, 13.16], [8.39, 6.47, 14.49], [6.47, 8.39, 14.49], [8.39, 1.52, 14.49], [6.47, 3.44, 14.49], [4.95, 0.0, 15.47], [4.95, 4.95, 15.47], [8.39, 8.39, 16.45], [6.47, 6.47, 16.45], [8.39, 3.44, 16.45], [6.47, 1.52, 16.45], [7.43, 7.43, 17.79], [6.07, 8.78, 17.79], [8.78, 6.07, 17.79], [7.43, 2.48, 17.79], [6.07, 3.83, 17.79], [8.78, 1.12, 17.79], [6.45, 6.41, 19.08], [8.34, 8.41, 19.14], [6.52, 1.57, 19.21], [8.35, 3.53, 19.08], [4.92, 0.05, 20.06], [5.12, 4.78, 20.21], [6.16, 8.12, 21.02], [8.41, 6.43, 20.98], [6.65, 3.43, 21.45], [8.86, 1.81, 20.96], [7.48, 7.53, 22.25], [8.51, 9.06, 21.82], [6.45, 5.93, 22.6], [7.86, 2.35, 22.47], [8.98, 3.94, 22.56], [6.56, 1.01, 22.36], [8.86, 7.05, 23.48], [6.57, 8.31, 23.69], [9.02, 1.34, 23.55], [7.14, 3.02, 24.16], [5.42, 5.1, 24.64], [2.23, 9.32, 37.78], [3.95, 7.68, 37.84], [4.19, 0.45, 37.22], [2.0, 6.74, 36.99], [3.61, 8.57, 35.71], [3.82, 6.16, 35.72], [1.59, 7.53, 34.92], [5.72, 7.17, 34.84], [2.18, 9.3, 33.6], [3.94, 7.77, 33.56], [4.19, 0.47, 32.75], [2.04, 6.75, 32.7], [3.6, 8.59, 31.44], [3.82, 6.16, 31.39], [1.59, 7.53, 30.59], [5.74, 7.17, 30.54], [2.19, 9.32, 29.26], [3.95, 7.78, 29.22], [4.18, 0.5, 28.38], [2.02, 6.79, 28.42], [3.58, 8.59, 27.12], [3.8, 6.22, 26.94], [1.56, 7.63, 26.33], [5.76, 7.25, 26.33], [6.19, 1.4, 37.78], [7.91, 9.66, 37.84], [8.15, 2.43, 37.22], [5.96, 8.72, 36.99], [7.57, 0.65, 35.71], [7.78, 8.14, 35.72], [5.55, 9.51, 34.92], [9.68, 9.15, 34.84], [6.14, 1.38, 33.6], [7.9, 9.75, 33.56], [8.15, 2.45, 32.75], [6.0, 8.73, 32.7], [7.56, 0.67, 31.44], [7.78, 8.14, 31.39], [5.55, 9.51, 30.59], [9.7, 9.15, 30.54], [6.14, 1.4, 29.26], [7.91, 9.75, 29.22], [8.14, 2.46, 28.39], [5.99, 8.77, 28.4], [7.53, 0.65, 27.12], [7.78, 8.18, 26.91], [5.51, 9.6, 26.32], [9.74, 9.22, 26.34], [4.21, 5.36, 37.78], [5.93, 3.72, 37.84], [6.17, 6.39, 37.22], [3.98, 2.78, 36.99], [5.59, 4.61, 35.71], [5.8, 2.2, 35.72], [3.57, 3.57, 34.92], [7.7, 3.21, 34.84], [4.16, 5.34, 33.6], [5.92, 3.8, 33.56], [6.17, 6.41, 32.75], [4.02, 2.79, 32.7], [5.58, 4.63, 31.44], [5.8, 2.2, 31.39], [3.57, 3.56, 30.59], [7.72, 3.22, 30.53], [4.16, 5.35, 29.26], [5.92, 3.8, 29.22], [6.17, 6.43, 28.41], [4.0, 2.81, 28.38], [5.54, 4.62, 27.15], [5.82, 2.23, 26.96], [3.52, 3.69, 26.33], [7.75, 3.29, 26.22], [8.17, 7.34, 37.78], [9.89, 5.7, 37.84], [0.23, 8.38, 37.22], [7.94, 4.76, 36.99], [9.55, 6.59, 35.71], [9.76, 4.18, 35.72], [7.53, 5.55, 34.92], [1.76, 5.19, 34.84], [8.12, 7.32, 33.6], [9.88, 5.79, 33.56], [0.23, 8.39, 32.75], [7.98, 4.77, 32.7], [9.54, 6.61, 31.44], [9.76, 4.18, 31.39], [7.54, 5.54, 30.58], [1.77, 5.19, 30.54], [8.12, 7.33, 29.25], [9.89, 5.79, 29.2], [0.23, 8.4, 28.42], [7.98, 4.79, 28.35], [9.52, 6.61, 27.09], [9.78, 4.16, 26.98], [7.46, 5.67, 26.3], [1.82, 5.26, 26.36], [0.25, 3.38, 37.78], [1.97, 1.74, 37.84], [2.21, 4.41, 37.22], [0.02, 0.8, 36.99], [1.63, 2.63, 35.71], [1.84, 0.22, 35.72], [9.51, 1.59, 34.92], [3.74, 1.23, 34.84], [0.2, 3.36, 33.6], [1.96, 1.82, 33.56], [2.21, 4.43, 32.75], [0.06, 0.81, 32.7], [1.62, 2.65, 31.44], [1.84, 0.22, 31.39], [9.51, 1.58, 30.59], [3.76, 1.23, 30.54], [0.2, 3.37, 29.27], [1.96, 1.82, 29.22], [2.21, 4.44, 28.43], [0.05, 0.84, 28.41], [1.59, 2.63, 27.14], [1.86, 0.26, 26.91], [9.47, 1.64, 26.32], [3.81, 1.35, 26.23]], "largest_force_eV_per_A": 0.035}, "notes_on_the_results": {"warnings": ["AgTaF₆'s bare levels, and so the dipole, are those of its partly filled plane, and may be far from a real surface's. So may the line-up, where the crystals hardly bond."]}, "run_times": ["structure search with the learned potential PET-MAD and D3 (248 atoms): 782 s on 16 vCPUs (AMD EPYC).", "r²SCAN+rVV10 potentials and edges of a bulk crystal in our DFT code (16 atoms): 7 s on 16 vCPUs (AMD EPYC).", "HSE06 band edges of a bulk crystal in our DFT code (16 atoms): 9 s on 16 vCPUs (AMD EPYC).", "r²SCAN+rVV10 relaxation of a slab in our DFT code, 3 runs (120 to 248 atoms): 103 to 2,000 s each on 16 vCPUs (AMD EPYC, Intel Xeon).", "r²SCAN+rVV10 single point of a slab in our DFT code (248 atoms): 575 s on 60 vCPUs (Intel Xeon).", "r²SCAN+rVV10 single point of a slab in our DFT code, 2 runs (120 to 128 atoms): 142 to 187 s each on 16 vCPUs (Intel Xeon)."]}